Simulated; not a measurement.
{"formula": "Ba2YSbO6", "space_group": "Fm-3m", "property": "orbital make-up of the electronic states", "method": {"name": "r²SCAN, with Löwdin's projections of the states", "program": "our DFT code", "known_error": "In our tests on 61 crystals, our DFT code and VASP agreed within 0.05 eV on a centre and 1 point on a share nine times in ten, but another choice of orbitals often changes a share by 10 to 60% of itself, and typically moves a centre by 0.1 eV, or by 0.3 for an early metal's d and 0.7 for a metal's p."}, "notes": ["Our DFT code projects the states on free atoms' orbitals, made orthogonal by Löwdin's method, and our own script averages over energy, so counts and shares are approximate.", "A shell's centre is the mean energy of the middle 80% of its filled states, over all its element's atoms, and its marks are the means around their 10% and 90% points. Its count includes its share of the bonds, so a formally empty shell has one too.", "What a shell has below the lowest energy that is counted, as in the 2s bands of N, O and F, is left out, so its count can be short.", "Energies are from the valence-band top, and states are counted down to −12 eV, or −17 for Ba 5p and Sb 5s. A shell may have gaps between its marks, so its centre is a mean and needn't be a level. Weight in a distant band can pull a mark far out, and the centre too.", "The shares of the highest filled and the lowest empty state are means over any states that are degenerate with them. Those within 0.3 eV can differ, since a flatter band nearby can outweigh that state.", "The rest of the states lies in shells that aren't named, such as most elements' outer s, or in no orbital, as between the atoms. At the lowest empty state it is so large that the named shells are a poor description. Most metals' empty p shells aren't projected on, so their neighbours' counts and shares take in part of that weight.", "The empty d shell of Ba is projected on for the shares, and not for the counts.", "The d shells of Ba and Y are wide enough to take in part of the neighbours' states, so their weight in the filled states can be too high.", "These states are calculated without spin–orbit coupling, which would split Ba 5p and Sb 5p.", "The remaining notes are on the crystal's structure and ground state.", "The gap in r²SCAN is typically 20 to 30% too narrow, by our tests."], "structure": {"cell": {"a": 8.434}, "sites": [["Ba", "8c", 0.25, 0.25, 0.25], ["Y", "4a", 0, 0, 0], ["Sb", "4b", 0.5, 0.5, 0.5], ["O", "24e", 0.2639, 0, 0]], "relaxed_in": "r²SCAN", "starting_structure": "a guess, made by putting other elements into a known structure and scaling its cell"}, "values": {"filled_shells": {"Ba 5p": {"electrons_per_atom": 5.9, "centre_eV": -10.66, "lower_mark_eV": -10.9, "upper_mark_eV": -10.1}, "Y 4d": {"electrons_per_atom": 1.4, "centre_eV": -2.43, "lower_mark_eV": -6.7, "upper_mark_eV": -1.2}, "Sb 5s": {"electrons_per_atom": 0.7, "centre_eV": -7.22, "lower_mark_eV": -7.4, "upper_mark_eV": -7.0}, "Sb 5p": {"electrons_per_atom": 1.1, "centre_eV": -4.01, "lower_mark_eV": -4.4, "upper_mark_eV": -3.4}, "O 2p": {"electrons_per_atom": 5.1, "centre_eV": -1.66, "lower_mark_eV": -4.4, "upper_mark_eV": -0.4}}, "shares_within_0.3_eV_of_the_valence_band_top_percent": {"O 2p": 97, "Ba 5d": 2, "the rest": 1}, "shares_within_0.3_eV_of_the_conduction_band_bottom_percent": {"Sb 5s": 32, "O 2p": 24, "Y 4d": 12, "the rest": 32}, "shares_of_the_highest_filled_state_percent": {"O 2p": 99, "the rest": 1}, "shares_of_the_lowest_empty_state_percent": {"Sb 5s": 24, "O 2p": 21, "the rest": 56}}, "ground_state": {"method": "r²SCAN", "program": "our DFT code", "energy_above_hull_meV_per_atom": 0, "magnetic_order": "none"}, "notes_on_the_results": {"notes": ["The highest energy at which Ba 5p holds most of the states is −10.45 eV, and the next band begins 2.85 eV above that.", "The remaining notes are on the crystal's structure and ground state.", "The crystal's relaxation began in space group R-3 with 10 atoms in the primitive cell, and ended within 0.03 Å of the higher symmetry of space group Fm-3m."]}, "run_times": {"this_property": ["Our DFT code, r²SCAN single point with density of states, 2 runs (10 atoms, 5×5×5 k-mesh, 12×12×12 k-mesh for the density of states): 13 to 31 s each on 16 vCPUs.", "Of these, the runs added for the analysis of the shells (methods run: r²SCAN) used 3.5 vCPU-minutes.", "Of these, the runs added for the analysis of the band edges (methods run: r²SCAN) used 8.3 vCPU-minutes.", "A calculation may also rest on runs that weren't added for it."]}}